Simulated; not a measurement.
{"formula": "LiAtO3", "space_group": "P6_3", "property": "relaxed structure and formation energy", "method": {"name": "r²SCAN", "program": "our DFT code", "known_error": "On oxides and halides in our tests, it missed measured formation enthalpies by 0.07 eV per atom and volumes by 1% on average."}, "notes": ["A learned potential took the relaxation's first steps, and DFT finished it. No distortion of lower symmetry was looked for, except any that an order of spins or orbitals brings, so the crystal may be unstable against one.", "The values with spin–orbit coupling rest on a further run, with no atom moved. All the others leave it out. In our tests on six compounds, our DFT code and VASP differed by 0.01 eV per atom on average in the coupling's effect on the formation energy.", "The hull is built from a list of measured and predicted phases of these elements, in the same method. Most of those were relaxed by a learned potential and then loosely by DFT, which in a few left the potential's cell as it was.", "The formation energy is relative to bcc Li, solid At₂ (a calculated form, as the solid has never been made) and O₂ molecules.", "Nearly all the compounds of At from which the hull is built are copies of like elements' compounds, so a missing competing phase is likelier than usual.", "Spin–orbit coupling, left out unless a result names it, is strong in At. In our r²SCAN tests it raised four astatides' formation energies by 0.2 eV per At atom, lowered KAtF₄'s by as much, and narrowed the astatides' gaps by up to 0.9 eV.", "Astatine has no stable isotope, so this crystal is radioactive.", "The gap in r²SCAN is typically 20 to 30% too narrow, by our tests.", "With spin–orbit coupling a gap in r²SCAN is usually too narrow, so it needn't be nearer the real one than the gap without."], "values": {"formation_energy_eV_per_atom": -0.992, "energy_above_hull_meV_per_atom": 26, "band_gap_eV": 3.2, "gap_is_direct": false, "least_direct_gap_eV": 3.57, "density_g_per_cm3": 6.99, "volume_Å3_per_atom": 12.6, "magnetic_order": "none", "formation_energy_with_spin_orbit_eV_per_atom": -0.881, "band_gap_with_spin_orbit_eV": 2.2, "least_direct_gap_with_spin_orbit_eV": 2.53, "dimensions_of_bonding": 3, "is_polar": true, "nearest_neighbours_Å": {"At–O": 1.97, "Li–O": 2.07}, "neighbours": {"Li": "6 O (3 at 2.07 and 3 at 2.12 Å) [LiO₆ octahedron]", "At": "6 O (3 at 1.97 and 3 at 2.54 Å)", "O": "2 At at 1.97 and 2.54 Å and 2 Li at 2.07 and 2.12 Å"}, "shortest_distances_of_other_pairs_Å": {"Li–Li": 2.47}, "lowest_mixture_of_other_formulas": [{"formula": "At2O5", "space_group": "P2_1/c", "share_of_atoms": 0.504, "formation_energy_eV_per_atom": -0.33, "structure_is_by_analogy": true}, {"formula": "Li5AtO6", "space_group": "C2/m", "share_of_atoms": 0.48, "formation_energy_eV_per_atom": -1.545, "structure_is_by_analogy": true}, {"formula": "At", "share_of_atoms": 0.016}], "energy_above_that_mixture_meV_per_atom": -84}, "structure": {"cell": {"a": 5.426, "c": 4.94}, "sites": [["Li", "2a", 0, 0, 0], ["At", "2b", "1/3", "2/3", 0.0336], ["O", "6c", 0.0535, 0.3354, 0.2418]], "relaxed_in": "r²SCAN", "before_relaxation": {"source": "a guess, made by putting other elements into another crystal's structure, with its cell estimated from like compounds, by learned potentials and a fit to DFT's volumes", "space_group": "P6_3", "cell": {"a": 5.432, "c": 5.101}, "sites": [["Li", "2a", 0, 0, 0], ["At", "2b", "1/3", "2/3", 0.0511], ["O", "6c", 0.0546, 0.324, 0.2438]]}}, "notes_on_the_results": {"notes": ["Through its 6 O, Li shares faces with 2 Li, edges with 3 At, and corners with 6 At. Through its 6 O, At shares edges with 3 Li, and corners with 6 Li and 6 At (At–O–At 124°).", "The crystal lies 26 meV per atom above another structure of this formula, one built by analogy with a form of NaIO₃, in space group Pnma. That structure has a formation energy of −1.018 eV per atom and 11.5 Å³ per atom, and is listed with 20 atoms in its primitive cell. On its own mesh of k-points, that structure's gap is 3.7 eV in r²SCAN.", "The relaxed crystal is itself among the listed phases, one built by analogy with a form of LiIO₃.", "No moments survive from a start with parallel spins.", "The band gap is indirect, from Γ to K. The least direct gap lies at a point near k = (0.32, 0.34, 0.06). Here k is in the reciprocal axes of the conventional cell."]}, "run_times": {"relaxation_and_ground_state": ["The learned potential PET-MAD, first guess at the structure, which DFT may not use (10 atoms): 20 s on 4 vCPUs (AMD EPYC).", "Our DFT code, r²SCAN single point, 3 runs (10 atoms): from 5 s (4×4×4 k-mesh) to 17 s (5×5×5 k-mesh, spin-polarised) on 4 vCPUs (Intel Xeon), summing to 36 s.", "Our DFT code, r²SCAN relaxation (10 atoms, 5×5×5 k-mesh, 14 steps): 1.9 min on 4 vCPUs (Intel Xeon).", "Our DFT code, r²SCAN single point with band energies, 3 runs (10 atoms, 5×5×5 k-mesh): from 18 s (bands at 21 k-points) to 33 s (bands at 85 k-points) on 4 vCPUs (Intel Xeon), summing to 83 s.", "Our DFT code, r²SCAN+SOC single point with band energies (10 atoms, 4×4×4 k-mesh, bands at 13 k-points): 70 s on 4 vCPUs (Intel Xeon).", "Our DFT code, r²SCAN+SOC single point with band energies (10 atoms, 4×4×4 k-mesh, with a search for the band edges over many further k-points): 76 s on 16 vCPUs (Intel Xeon).", "Together these used 42 vCPU-minutes."]}}